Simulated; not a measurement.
{"film": "amorphous In–Ga–Zn oxide (In:Ga:Zn = 1:1:2)", "defect": "one added F", "series": "Added F atoms in amorphous In–Ga–Zn oxide (In:Ga:Zn = 1:1:2), from site to site", "method": "Plane-wave PAW DFT in our DFT code, at the one k-point (¼, ¼, ¼) and at the film's own fixed lattice. r²SCAN found the structures, with the middle of a smooth cutoff at 330 eV in the searches and then at 540 eV. HSE06, DD-PBE0 and HISS are single points at those structures, at 510 eV. DD-PBE0 has 1/ε∞ = 0.28 of exact exchange, by the film's calculated ε∞, and HISS is a double range-separated hybrid. An even number of electrons was relaxed without spin, and then tested for a lower magnetic state in r²SCAN, but not in the hybrids. \"HSE06, relaxed\" is no single point, but has each structure converged again in HSE06. At each charge DFT relaxed starting structures about the site. Where a first round of those gave a form of the wanted sort, with an even number of electrons, a learned potential proposed more. The lowest form of that sort was taken, which needn't be the lowest in the cell. Where hops were searched, it then settled, step by step, into any lower minimum that it reaches with its charge kept, either over less than 0.2 eV or, if that minimum is no hop away, by a way no higher than its lowest hop. The film wasn't annealed about it. Only the ion F⁻ was searched, between the film's atoms or in the place of an O that it pushes out. The first starts lay within about 3.5 Å of the chosen O, and were followed wherever they relaxed to. A hop moves the defect by over 1.5 Å, or changes which anions are bonded to each other. It keeps its charge all the way, and in r²SCAN has a barrier back of at least 0.15 eV. Ways on which the charge leaves for a band weren't aimed at, and don't count. A move of under 2.5 Å counts only if the ion both loses a metal and gains one. Changing places with an O was hardly searched. A hop may only cross the void that it's in, and leaving that can take several times as much, so the lowest doesn't show how mobile it is. A hop's barrier is r²SCAN's highest saddle over the start, with no zero-point energy or correction for images. Where it has several, those within 0.1 eV of that one were tested too, and some lower ones, as where its prefactor is large. Its rate adds the waiting time over any of them that lengthens the wait by a quarter or more in some method. An untested one may still be the slowest. A rate is along that one way, and counts no time in any minimum but the start. A hop's end may fall further. A single hop may be undone, so these aren't the activation energies of diffusion. Climbing-image nudged elastic bands (NEBs) ran towards the likeliest neighbouring minima. A saddle was sought at each hump, and any that converged was relaxed down both sides, until saddles, or NEBs with no hump, joined the two ends, or a few rounds had run. The lowest hops found are given, with each sort of end in turn. Rates are from harmonic transition-state theory with quantum modes and no thermal expansion, times Skodje and Truhlar's tunnelling factor for a parabolic barrier. A prefactor is one saddle's rate divided by exp(−barrier/kT), so it includes the zero-point energy, which the barrier leaves out. Every method's rate has r²SCAN's prefactor, in which any other mode within 15 cm⁻¹ of zero counts as 15. The modes are the whole cell's, at the lower cutoff. Structures and charges are r²SCAN's. A way that was still unjoined after a few rounds of NEBs was dropped, unless those put it under every joined hop, in which case more were run. In, Ga and Zn count as bonded to O, F or N within 2.65, 2.35 and 2.5 Å, and to Cl within 0.35 more. Two anions are bonded within 2.1 Å, or 2.3 with Cl. A metal's count of O leaves out an added O₂. Its bond to O is broken or made if it passes that length by 0.15 Å on both sides.", "film's_making": "The film is modelled by 8 cubic, periodic and stoichiometric cells of 162 atoms, with no surface and no hydrogen of their own. A learned potential cooled each from a melt, at 30 K/ps from 1,900 to 700 K, at no pressure. Most compositions were cooled more slowly, but those like this one then tend to crystallise. r²SCAN relaxed the cells to zero pressure, though a cube keeps a shear stress of about 1 GPa, and aged them: it put a vacancy (neutral, and +2) or a proton at each O, or a hydride beside each metal atom, relaxed, undid that and relaxed again, and kept any form that was over 0.04 eV lower with no O–O or metal–metal bond. A wider search can still find lower ones. A sputtered or ALD film isn't made so, and its structure may differ.", "known_errors": "At 14 sites of seven such defects in two compositions, r²SCAN's search was repeated with about twice the starts and paths. Two, of F and Cl in an O's place, found lower starts and hadn't ended. Of the others' 14 lowest barriers, eight stayed within 0.05 eV, and six fell, by 3 to 23%, so a lower hop is often missed. Converged again in cells four times as large, in r²SCAN at the lower cutoff, 13 barriers moved by 0.06 eV (root mean square; 4% of their mean), and one of them by about 20%. Another, which moves 26 atoms, didn't converge there. At the same structures, 94 r²SCAN barriers, none of them O₂'s, differed in VASP by 0.05 eV (root mean square; 4% of their mean), and the oxide ion's by 9%. Against the RPA at the same structures, 131 barriers of F, Cl, N₂ and the oxide ion differed by 8% in r²SCAN, 4% in HSE06, 5% in DD-PBE0 and 14% in HISS (root mean squares, over their mean of 1.3 eV). These defects' prefactors weren't tested, and nor was the harmonic approximation.", "lab_check": "We know of no measured barrier or rate that is surely this defect's, so these values are unchecked.", "cell": {"atoms": "In18 Ga18 Zn36 O90", "side_Å": 12.91, "film's_density_g/cm³": 5.67}, "site": "cell 7, site 139, an O that was chosen at random, apart from its cell's others", "charges": [{"charge": "−1", "start": {"it_is": "a fluoride ion", "its_anions": [{"atom": "F", "its_metals_(and_how_many_O_each_has)": "In at 2.14 Å (5 O), In at 2.17 Å (5 O)", "Bader_charge_e": -0.79}]}, "search": "21 relaxations at neighbouring places, 28 NEBs and 23 saddles, some of which may be the same", "hops": [{"hop": "F moves to another place", "found_by": "the search from cell 7, site 108, which reached this same start", "its_move_Å": 4.15, "its_metals": {"kept": "In", "lost": "In", "gained": "Ga"}, "saddles_on_the_way": 3, "film's_change": {"furthest_move": "F by 4.15 Å", "move_over_0.5_Å": "1 F, 2 Zn, 1 In and 5 O", "bonds_broken": "2 In–O and 1 Zn–O", "bonds_made": "1 In–O and 2 Zn–O"}, "saddle": {"its_unstable_mode_moves_most": "F", "its_anions": [{"atom": "F", "its_metals_(and_how_many_O_each_has)": "Ga at 2.02 Å (4 O), In at 2.08 Å (4 O)", "Bader_charge_e": -0.78}], "atoms_within_3.5_Å_of_the_moving_F_xyz": "F 0.00 0.00 0.00; Ga -1.39 -0.43 1.41; In 1.86 -0.26 0.89; O -2.40 0.40 0.08; O 0.29 -1.36 2.02; O -0.45 -1.05 -2.47; Zn -2.13 -0.47 -1.63; O 2.11 1.76 0.23; O 2.08 0.60 -2.33; Ga 1.74 2.26 -1.51; O -1.32 0.66 3.02", "imaginary_wavenumber_cm⁻¹": 59}, "end": {"it_is": "a fluoride ion", "its_anions": [{"atom": "F", "its_metals_(and_how_many_O_each_has)": "Ga at 2.01 Å (4 O), In at 2.14 Å (4 O)", "Bader_charge_e": -0.79}]}, "end_over_the_start_eV": {"r²SCAN": 0.8, "HSE06": 0.8, "DD-PBE0": 0.81, "HISS": 0.91, "HSE06, relaxed": 0.78}, "barrier_eV": {"r²SCAN": 0.97, "HSE06": 0.89, "DD-PBE0": 0.88, "HISS": 0.85, "HSE06, relaxed": 0.88}, "barrier's_range_across_methods": {"eV": 0.11, "percent_of_their_mean": 13}, "zero-point_change_eV": 0.01, "rates": {"100 °C": {"prefactor_THz": 6.6, "log10_of_the_rate_per_second": {"r²SCAN": -0.2, "HSE06": 0.8, "DD-PBE0": 0.9, "HISS": 1.3, "HSE06, relaxed": 0.9}, "range_in_decades": 1.5}, "250 °C": {"prefactor_THz": 7.4, "log10_of_the_rate_per_second": {"r²SCAN": 3.6, "HSE06": 4.3, "DD-PBE0": 4.3, "HISS": 4.6, "HSE06, relaxed": 4.4}, "range_in_decades": 1.1}, "400 °C": {"prefactor_THz": 7.8, "log10_of_the_rate_per_second": {"r²SCAN": 5.7, "HSE06": 6.2, "DD-PBE0": 6.3, "HISS": 6.5, "HSE06, relaxed": 6.3}, "range_in_decades": 0.8}}, "notes": ["In HISS there is little or no barrier back, so the end wouldn't last."]}, {"hop": "F moves to another place", "its_move_Å": 4.43, "its_metals": {"kept": "In", "lost": "In", "gained": "GaZn"}, "saddles_on_the_way": 2, "film's_change": {"furthest_move": "F by 4.43 Å", "move_over_0.5_Å": "1 F, 1 In and 1 O", "bonds_broken": "2 In–O", "bonds_made": "1 In–O"}, "saddle": {"its_unstable_mode_moves_most": "F", "its_anions": [{"atom": "F", "its_metals_(and_how_many_O_each_has)": "In at 2.04 Å (4 O)", "Bader_charge_e": -0.8}], "atoms_within_3.5_Å_of_the_moving_F_xyz": "F 0.00 0.00 0.00; In 1.61 -0.26 1.22; O -2.42 0.36 0.60; Zn -2.18 -0.52 -1.14; O 0.07 -1.37 2.18; Ga -1.58 -0.51 2.00; O -0.67 -1.17 -2.24; O 2.02 1.74 0.56; O 1.94 0.58 -2.05; Ga 1.58 2.20 -1.16; Ga 0.59 -0.18 -3.06; O -0.04 2.79 -1.88; O 3.37 -0.87 0.33", "imaginary_wavenumber_cm⁻¹": 69}, "end": {"it_is": "a fluoride ion", "its_anions": [{"atom": "F", "its_metals_(and_how_many_O_each_has)": "Ga at 2.04 Å (4 O), In at 2.21 Å (4 O), Zn at 2.42 Å (4 O)", "Bader_charge_e": -0.8}]}, "end_over_the_start_eV": {"r²SCAN": 0.68, "HSE06": 0.68, "DD-PBE0": 0.68, "HISS": 0.72, "HSE06, relaxed": 0.67}, "barrier_eV": {"r²SCAN": 1.2, "HSE06": 1.15, "DD-PBE0": 1.15, "HISS": 1.14, "HSE06, relaxed": 1.14}, "barrier's_range_across_methods": {"eV": 0.06, "percent_of_their_mean": 5}, "zero-point_change_eV": 0.0, "rates": {"100 °C": {"prefactor_THz": 17.0, "log10_of_the_rate_per_second": {"r²SCAN": -2.9, "HSE06": -2.3, "DD-PBE0": -2.3, "HISS": -2.2, "HSE06, relaxed": -2.2}, "range_in_decades": 0.8}, "250 °C": {"prefactor_THz": 19.0, "log10_of_the_rate_per_second": {"r²SCAN": 1.7, "HSE06": 2.2, "DD-PBE0": 2.2, "HISS": 2.3, "HSE06, relaxed": 2.2}, "range_in_decades": 0.5}, "400 °C": {"prefactor_THz": 20.0, "log10_of_the_rate_per_second": {"r²SCAN": 4.3, "HSE06": 4.7, "DD-PBE0": 4.7, "HISS": 4.7, "HSE06, relaxed": 4.7}, "range_in_decades": 0.4}}}, {"hop": "F moves to another place", "its_move_Å": 4.22, "its_metals": {"kept": "In", "lost": "In", "gained": "In"}, "saddles_on_the_way": 1, "film's_change": {"furthest_move": "F by 4.22 Å", "move_over_0.5_Å": "1 F, 1 In and 1 O", "bonds_broken": "3 In–O", "bonds_made": "1 In–O"}, "saddle": {"its_unstable_mode_moves_most": "O", "its_anions": [{"atom": "F", "its_metals_(and_how_many_O_each_has)": "In at 2.08 Å (4 O), Zn at 2.29 Å (4 O)", "Bader_charge_e": -0.8}], "moving_O's_metals": "Ga at 1.78 Å (4 O), Zn at 1.91 Å (4 O), Zn at 1.93 Å (4 O)", "atoms_within_3.5_Å_of_the_moving_O_xyz": "O 0.00 0.00 0.00; Ga -1.48 0.99 -0.06; Zn 1.67 0.13 0.91; Zn 0.30 -1.28 -1.41; O 1.92 -1.63 -0.33; O -2.02 0.64 1.64; F 1.07 2.34 0.83; O -2.38 0.23 -1.51; In -1.05 -1.06 2.46; O -0.36 -2.74 1.37; O 1.27 -0.82 2.73; O 0.40 -0.54 -3.13; O -1.59 2.82 -0.46; O -0.93 -2.82 -1.50; Ga 1.42 -2.95 0.80; O 3.33 0.95 0.48", "imaginary_wavenumber_cm⁻¹": 92}, "end": {"it_is": "a fluoride ion", "its_anions": [{"atom": "F", "its_metals_(and_how_many_O_each_has)": "In at 2.15 Å (4 O), In at 2.20 Å (5 O)", "Bader_charge_e": -0.79}]}, "end_over_the_start_eV": {"r²SCAN": 0.57, "HSE06": 0.57, "DD-PBE0": 0.56, "HISS": 0.54, "HSE06, relaxed": 0.56}, "barrier_eV": {"r²SCAN": 1.49, "HSE06": 1.51, "DD-PBE0": 1.53, "HISS": 1.62, "HSE06, relaxed": 1.5}, "barrier's_range_across_methods": {"eV": 0.14, "percent_of_their_mean": 9}, "zero-point_change_eV": -0.01, "rates": {"100 °C": {"prefactor_THz": 22.0, "log10_of_the_rate_per_second": {"r²SCAN": -6.7, "HSE06": -7.1, "DD-PBE0": -7.4, "HISS": -8.6, "HSE06, relaxed": -7.0}, "range_in_decades": 1.8}, "250 °C": {"prefactor_THz": 23.0, "log10_of_the_rate_per_second": {"r²SCAN": -1.0, "HSE06": -1.2, "DD-PBE0": -1.4, "HISS": -2.3, "HSE06, relaxed": -1.1}, "range_in_decades": 1.3}, "400 °C": {"prefactor_THz": 23.0, "log10_of_the_rate_per_second": {"r²SCAN": 2.2, "HSE06": 2.0, "DD-PBE0": 1.9, "HISS": 1.2, "HSE06, relaxed": 2.1}, "range_in_decades": 1.0}}}], "barriers_of_the_other_hops_that_were_found,_in_r²SCAN_at_the_lower_cutoff_eV": [1.8, 1.91, 1.95, 2.35, 2.51]}], "note_on_the_runs": "A run of rough relaxations has up to four, with the time of all and the steps of the longest.", "run_times": ["rough r²SCAN relaxations of a search, in our DFT code, 12 runs (163 atoms): 215 to 1,951 s each on 4 vCPUs (AMD EPYC, Intel Xeon).", "rough r²SCAN bands, with their saddles and descents, in our DFT code, 57 runs (163 atoms): 156 to 4,321 s each on 4 vCPUs (AMD EPYC, Intel Xeon).", "r²SCAN saddle search and single point, in our DFT code, 4 runs (163 atoms): 196 to 755 s each on 8 vCPUs (AMD EPYC, Intel Xeon).", "single points in HSE06, DD-PBE0, HISS, with the search for lower states, in our DFT code, 6 runs (163 atoms): 670 to 1,300 s each on 16 vCPUs (AMD EPYC, Intel Xeon).", "HSE06 saddle search and single point, in our DFT code, 3 runs (163 atoms): 610 to 799 s each on 16 vCPUs (AMD EPYC).", "r²SCAN relaxation and single point, in our DFT code, 4 runs (163 atoms): 156 to 746 s each on 8 vCPUs (AMD EPYC, Intel Xeon).", "HSE06 relaxation and single point, in our DFT code, 2 runs (163 atoms): 382 to 833 s each on 16 vCPUs (AMD EPYC, Intel Xeon).", "the whole cell's rough r²SCAN force constants, by finite differences, in our DFT code, 2 runs (163 atoms): 12,439 to 12,465 s each on 4 vCPUs (AMD EPYC).", "the whole cell's rough r²SCAN force constants, by finite differences, in our DFT code, 4 runs (163 atoms): 200 to 234 s each on one H100.", "HSE06 saddle search and single point, in our DFT code (163 atoms): 33 s on one H100.", "single points in HSE06, DD-PBE0, HISS, with the search for lower states, in our DFT code, 2 runs (163 atoms): 44 to 58 s each on one H100.", "HSE06 relaxation and single point, in our DFT code, 2 runs (163 atoms): 23 to 32 s each on one H100."]}